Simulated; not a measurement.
{"material": "F-43m ZnSe(110) on P2/c GdTaO₄(001)", "family": "junctions of semiconductors and insulators", "design": {"substrate": "GdTaO4", "film": "ZnSe", "fit": 1}, "method": "One abrupt interface between two stoichiometric slabs in vacuum, at 0 K, with the film strained to the substrate. Indices are on the axes of each space group's standard setting. Each crystal was relaxed beforehand in r²SCAN+rVV10 in VASP. The learned potential PET-MAD ranked its faces and endings, and with D3 chose the arrangement, and but for magnetic metals and some other magnets set the film's thinning and inner displacements and each slab's far face, which DFT holds as they are. r²SCAN+rVV10 in our DFT code (PAW, 480 eV, dipole correction) relaxed up to 6 Å on each side of the interface, and the same atoms of each slab alone, for up to three pairs of endings. The values are those of the pair with the highest work of separation less the cost of its two cuts, which is the potential's less what the bare slabs gain in DFT. Band edges are those of the unstrained bulk crystals in HSE06, plus any spin–orbit shift from r²SCAN in VASP, lined up by the atoms' potentials in each slab's middle, and followed to the interface along any field there.", "check_against_measurements": {"summary": "The valence offsets were compared with published measurements on 103 pairs, whatever face was measured, and the conduction offsets on 40, many of them derived from measured gaps. They were 0.91 and 0.93 eV off (root mean square). Half of the valence offsets were within 0.38 eV, but 19 missed by over 1 eV, and the worst by 3.9 eV. Sorted afterwards, those with a face that is said to be made neutral by a partly filled plane, or with a warning of a field, did no better than predicting no change, and those with a gap of over 6 eV were about 1.2 eV off. The work and the dipole are unchecked. About a fifth of the library was added after this comparison: most of its magnets, ordered alloys and semimetals, every crystal of over 24 atoms, and those with Pr, Nd or a noble gas.", "properties": {"valence offset": {"bar": "missed, with a mean error in a change of 0.92 eV, against a bar of 0.35 and 1.76 for predicting no change", "least_change_taken_as_resolved": "0.95 eV"}, "conduction offset": {"bar": "missed, with a mean error in a change of 0.70 eV, against a bar of 0.35 and 1.42 for predicting no change", "least_change_taken_as_resolved": "0.95 eV"}}}, "known_limit": "Where our DFT code holds a lanthanide's 4f shell in the core, it uses pslibrary's PAW files with an added f projector. That projector was set by agreement with VASP, so a repeat in VASP isn't wholly independent. Our DFT code often warns that a k-mesh, which is shifted off Γ, lacks the crystal's symmetry. For 107 bulk crystals with that warning, the HSE06 gaps were within 0.1 eV of VASP's. Its effect on the slabs is untested.", "warnings": ["The 4f electrons of Gd are held in the core, as for a trivalent atom, by pslibrary's PAW files with an added f projector that was set by agreement with VASP.", "Nothing tests how far the two crystals would react in time, or whether this interface could be grown. Other faces, endings or oxygen contents can give very different values."], "caution": "Some of these results are doubtful; see the notes after them.", "substrate": {"formula": "GdTaO4", "space_group": "P2/c", "lattice_lengths_A": [5.141, 5.462, 5.326], "face": "(001)", "cells_in_the_ending": 1, "outer_planes_before_relaxing": "O, O at 0.5 Å, GdTa at 1.3 Å, O at 2.1 Å (the cut goes through a plane of O₂, and leaves it partly filled, with O)", "on_the_relaxed_bare_face": "each element's outermost atom lies at a depth of 0.0 Å for O, 1.1 Å for Gd and 1.1 Å for Ta", "hse06_gap_eV": 5.6, "r2scan_rvv10_gap_without_spin_orbit_coupling_eV": 4.54, "spin_orbit_coupling_included": true, "bare_ionisation_energy_eV": 8.46, "bare_electron_affinity_eV": 2.85}, "film": {"formula": "ZnSe", "space_group": "F-43m", "lattice_lengths_A": [5.645, 5.645, 5.645], "face": "(110)", "cells_in_the_ending": 1, "outer_planes_before_relaxing": "ZnSe, ZnSe at 2.0 Å", "on_the_relaxed_bare_face": "each element's outermost atom lies at a depth of 0.0 Å for Se and 0.7 Å for Zn", "note": "The lattice lengths are the unstrained crystal's, and the bare levels the strained film's.", "hse06_gap_eV": 2.34, "r2scan_rvv10_gap_without_spin_orbit_coupling_eV": 1.87, "spin_orbit_coupling_included": true, "bare_ionisation_energy_eV": 6.15, "bare_electron_affinity_eV": 3.81}, "fit": "4 cells of ZnSe(110) on 3 of GdTaO₄(001), with [001] along [010], in 84.2 Å² and 206 atoms; the film is strained by −3.2% and −3.4% in the plane and +2.7% along its normal", "values": {"valence_offset_eV": 2.82, "conduction_offset_eV": -0.44, "work_of_separation_J_per_m2": 0.57, "shortest_distance_across_A": 1.96, "interface_dipole_eV": 0.52, "alignment": "straddling (type I), with the lower conduction edge in ZnSe and the higher valence edge in ZnSe"}, "standard_errors": {}, "definitions": {"valence_offset_eV": "The film's valence edge less the substrate's.", "conduction_offset_eV": "The film's conduction edge less the substrate's.", "work_of_separation_J_per_m2": "The energy to part the interface into two relaxed slabs, with the film still strained.", "shortest_distance_across_A": "The shortest distance between an atom of the substrate and one of the film.", "interface_dipole_eV": "How far joining raises the film's levels against the substrate's, from where a common vacuum level puts them."}, "search": ["the learned potential PET-MAD, with D3's dispersion, relaxed 32 placings, and has a work of separation of 0.62 J/m² for this one", "GdTaO₄ ends, before relaxing and in one cell of its face, in O, O at 0.5 Å, GdTa at 1.3 Å, O at 2.1 Å (the cut goes through a plane of O₂, and leaves it partly filled, with O)", "ZnSe ends, before relaxing and in one cell of its face, in ZnSe, ZnSe at 2.0 Å", "the potential has no spin, and was given Y in place of Gd"], "other_endings": [], "bonding": "shortest distance across 1.96 Å (Zn–O, the film's atom first); contacts within 1.17 times their covalent radii and 0.7 Å of both atoms' shortest: Zn–O 3.6 per nm² at 1.96–2.06 Å, Se–Gd 4.7 per nm² at 2.98–3.54 Å", "structure": {"cell_A": [[0.0, 5.462, 0.0], [-15.423, 0.0, 0.0], [0.0, 0.0, 51.84]], "symbols": "O O Gd Ta O O O O Gd Ta O O O O Gd Ta O O O O Gd Ta O O O O Gd Ta O O O O Gd Ta O O O O Gd Ta O O O O Gd Ta O O O O Gd Ta O O O O Gd Ta O O O O Gd Ta O O O O Gd Ta O O O O Gd Ta O O O O Gd Ta O O O O Gd Ta O O O O Gd Ta O O O O Gd Ta O O O O Gd Ta O O O O Gd Ta O O O O Gd Ta O O O O Gd Ta O O Zn Se Zn Se Zn Se Zn Se Zn Se Zn Se Zn Se Zn Se Zn Se Zn Se Zn Se Zn Se Zn Se Zn Se Zn Se Zn Se Zn Se Zn Se Zn Se Zn Se Zn Se Zn Se Zn Se Zn Se Zn Se Zn Se Zn Se Zn Se Zn Se Zn Se Zn Se Zn Se Zn Se Zn Se Zn Se Zn Se Zn Se Zn Se Zn Se Zn Se", "substrate_atoms": 126, "positions_from_the_learned_potential_A": [[-10.03, 2.74, 6.7], [-6.91, 5.14, 6.89], [-8.4, 1.29, 7.8], [-5.8, 3.94, 7.75], [-9.62, 5.08, 8.5], [-7.12, 2.97, 8.84], [-9.79, 2.45, 9.31], [-7.19, 0.41, 9.57], [-8.59, 4.16, 10.38], [-6.0, 1.62, 10.39], [-9.99, 0.4, 11.19], [-7.35, 2.41, 11.61], [-10.11, 3.02, 11.81], [-7.5, 5.01, 12.23], [-8.89, 1.28, 13.02], [-6.32, 3.79, 13.02], [-10.28, 5.01, 13.8], [-7.65, 3.07, 14.29], [-5.29, 2.39, 14.38], [-7.81, 0.46, 14.88], [-9.2, 4.18, 15.66], [-6.63, 1.68, 15.66], [-5.45, 0.46, 16.44], [-7.96, 2.39, 16.94], [-5.6, 3.07, 17.03], [-8.12, 5.01, 17.52], [-9.51, 1.28, 18.31], [-6.94, 3.79, 18.31], [-5.76, 5.01, 19.09], [-8.28, 3.07, 19.53], [-5.9, 2.41, 19.74], [-8.42, 0.51, 20.15], [-9.76, 4.28, 20.86], [-7.27, 1.73, 20.97], [-6.16, 0.42, 21.79], [-8.54, 2.71, 22.06], [-6.1, 3.06, 22.42], [-8.82, 5.38, 22.83], [-10.0, 1.8, 23.67], [-7.4, 4.24, 23.39], [-6.22, 5.2, 24.35], [-8.26, 3.19, 24.65], [-4.89, 2.74, 6.7], [-1.77, 5.14, 6.89], [-3.26, 1.29, 7.8], [-0.66, 3.94, 7.75], [-4.47, 5.08, 8.5], [-1.98, 2.97, 8.84], [-4.65, 2.45, 9.31], [-2.05, 0.41, 9.57], [-3.45, 4.16, 10.38], [-0.86, 1.62, 10.39], [-4.85, 0.4, 11.19], [-2.21, 2.41, 11.61], [-4.97, 3.02, 11.81], [-2.36, 5.01, 12.23], [-3.75, 1.28, 13.02], [-1.18, 3.79, 13.02], [-5.14, 5.01, 13.8], [-2.51, 3.07, 14.29], [-0.15, 2.39, 14.38], [-2.67, 0.46, 14.88], [-4.06, 4.18, 15.66], [-1.49, 1.68, 15.66], [-0.31, 0.46, 16.44], [-2.82, 2.39, 16.94], [-0.46, 3.07, 17.03], [-2.98, 5.01, 17.52], [-4.37, 1.28, 18.31], [-1.8, 3.79, 18.31], [-0.62, 5.01, 19.09], [-3.13, 3.03, 19.55], [-0.76, 2.39, 19.77], [-3.28, 0.45, 20.15], [-4.66, 4.22, 20.91], [-2.11, 1.63, 20.97], [-0.96, 0.31, 21.77], [-3.44, 2.57, 22.06], [-1.02, 2.86, 22.5], [-3.57, 5.28, 22.76], [-4.92, 1.42, 23.58], [-2.38, 3.99, 23.45], [-1.13, 4.93, 24.39], [-3.53, 3.14, 24.63], [-15.17, 2.74, 6.7], [-12.05, 5.14, 6.89], [-13.54, 1.29, 7.8], [-10.94, 3.94, 7.75], [-14.76, 5.08, 8.5], [-12.26, 2.97, 8.84], [-14.93, 2.45, 9.31], [-12.33, 0.41, 9.57], [-13.73, 4.16, 10.38], [-11.14, 1.62, 10.39], [-15.13, 0.4, 11.19], [-12.49, 2.41, 11.61], [-15.25, 3.02, 11.81], [-12.64, 5.01, 12.23], [-14.03, 1.28, 13.02], [-11.46, 3.79, 13.02], [-15.42, 5.01, 13.8], [-12.79, 3.07, 14.29], [-10.44, 2.39, 14.38], [-12.95, 0.46, 14.88], [-14.34, 4.18, 15.66], [-11.77, 1.68, 15.66], [-10.59, 0.46, 16.44], [-13.1, 2.39, 16.94], [-10.74, 3.07, 17.03], [-13.26, 5.01, 17.52], [-14.65, 1.28, 18.31], [-12.08, 3.79, 18.31], [-10.9, 5.01, 19.09], [-13.45, 3.04, 19.57], [-11.09, 2.35, 19.63], [-13.59, 0.4, 20.17], [-14.93, 4.1, 20.99], [-12.45, 1.67, 20.93], [-11.36, 0.35, 21.81], [-13.76, 2.29, 22.16], [-11.23, 3.17, 22.14], [-13.93, 4.89, 23.0], [-15.22, 1.11, 23.56], [-12.11, 4.5, 23.36], [-11.54, 0.43, 24.35], [-11.63, 3.23, 24.65], [-1.98, 5.32, 44.47], [-3.91, 4.17, 45.14], [-0.05, 3.03, 43.0], [-1.98, 1.59, 42.85], [-1.97, 0.26, 40.81], [-0.05, 4.29, 40.87], [-0.05, 3.01, 38.8], [-1.97, 1.58, 38.8], [-1.98, 0.28, 36.75], [-0.05, 4.31, 36.75], [-0.05, 3.01, 34.7], [-1.97, 1.58, 34.7], [-1.98, 0.28, 32.65], [-0.05, 4.31, 32.65], [-0.01, 2.96, 30.68], [-1.99, 1.63, 30.65], [-1.98, 0.35, 28.61], [-0.05, 4.38, 28.74], [-0.08, 2.7, 27.14], [-1.93, 1.46, 26.5], [-5.84, 5.32, 44.47], [-7.77, 4.17, 45.14], [-3.9, 3.03, 43.0], [-5.83, 1.59, 42.85], [-5.83, 0.26, 40.81], [-3.9, 4.29, 40.87], [-3.9, 3.01, 38.8], [-5.83, 1.58, 38.8], [-5.83, 0.28, 36.75], [-3.9, 4.31, 36.75], [-3.9, 3.01, 34.7], [-5.83, 1.58, 34.7], [-5.83, 0.28, 32.65], [-3.9, 4.31, 32.65], [-3.93, 3.04, 30.58], [-5.83, 1.57, 30.59], [-5.84, 0.35, 28.45], [-3.89, 4.4, 28.57], [-3.76, 2.97, 26.66], [-5.76, 1.73, 26.48], [-9.69, 5.32, 44.47], [-11.62, 4.17, 45.14], [-7.76, 3.03, 43.0], [-9.69, 1.59, 42.85], [-9.69, 0.26, 40.81], [-7.76, 4.29, 40.87], [-7.76, 3.01, 38.8], [-9.69, 1.58, 38.8], [-9.69, 0.28, 36.75], [-7.76, 4.31, 36.75], [-7.76, 3.01, 34.7], [-9.69, 1.58, 34.7], [-9.69, 0.28, 32.65], [-7.76, 4.31, 32.65], [-7.74, 3.0, 30.59], [-9.69, 1.58, 30.62], [-9.72, 0.17, 28.64], [-7.73, 4.31, 28.55], [-7.85, 2.87, 26.6], [-9.66, 1.33, 26.59], [-13.55, 5.32, 44.47], [-0.05, 4.17, 45.14], [-11.62, 3.03, 43.0], [-13.54, 1.59, 42.85], [-13.54, 0.26, 40.81], [-11.61, 4.29, 40.87], [-11.61, 3.01, 38.8], [-13.54, 1.58, 38.8], [-13.54, 0.28, 36.75], [-11.61, 4.31, 36.75], [-11.61, 3.01, 34.7], [-13.54, 1.58, 34.7], [-13.54, 0.28, 32.65], [-11.61, 4.31, 32.65], [-11.63, 3.01, 30.59], [-13.52, 1.53, 30.57], [-13.51, 0.26, 28.44], [-11.66, 4.21, 28.49], [-11.62, 2.72, 26.53], [-13.69, 1.46, 26.33]], "relaxed_positions_A": [[-10.03, 2.74, 6.7], [-6.91, 5.14, 6.89], [-8.4, 1.29, 7.8], [-5.8, 3.94, 7.75], [-9.62, 5.08, 8.5], [-7.12, 2.97, 8.84], [-9.79, 2.45, 9.31], [-7.19, 0.41, 9.57], [-8.59, 4.16, 10.38], [-6.0, 1.62, 10.39], [-9.99, 0.4, 11.19], [-7.35, 2.41, 11.61], [-10.11, 3.02, 11.81], [-7.5, 5.01, 12.23], [-8.89, 1.28, 13.02], [-6.32, 3.79, 13.02], [-10.28, 5.01, 13.8], [-7.65, 3.07, 14.29], [-5.29, 2.39, 14.38], [-7.81, 0.46, 14.88], [-9.2, 4.18, 15.66], [-6.63, 1.68, 15.66], [-5.45, 0.46, 16.44], [-7.96, 2.39, 16.94], [-5.6, 3.07, 17.03], [-8.12, 5.01, 17.52], [-9.51, 1.28, 18.31], [-6.94, 3.79, 18.31], [-5.76, 5.01, 19.09], [-8.28, 3.07, 19.53], [-5.9, 2.41, 19.74], [-8.39, 0.51, 20.15], [-9.77, 4.26, 20.89], [-7.26, 1.73, 20.98], [-6.18, 0.41, 21.83], [-8.55, 2.67, 22.07], [-6.12, 3.05, 22.43], [-8.84, 5.34, 22.86], [-10.02, 1.79, 23.72], [-7.42, 4.21, 23.43], [-6.22, 5.16, 24.38], [-8.24, 3.15, 24.69], [-4.89, 2.74, 6.7], [-1.77, 5.14, 6.89], [-3.26, 1.29, 7.8], [-0.66, 3.94, 7.75], [-4.47, 5.08, 8.5], [-1.98, 2.97, 8.84], [-4.65, 2.45, 9.31], [-2.05, 0.41, 9.57], [-3.45, 4.16, 10.38], [-0.86, 1.62, 10.39], [-4.85, 0.4, 11.19], [-2.21, 2.41, 11.61], [-4.97, 3.02, 11.81], [-2.36, 5.01, 12.23], [-3.75, 1.28, 13.02], [-1.18, 3.79, 13.02], [-5.14, 5.01, 13.8], [-2.51, 3.07, 14.29], [-0.15, 2.39, 14.38], [-2.67, 0.46, 14.88], [-4.06, 4.18, 15.66], [-1.49, 1.68, 15.66], [-0.31, 0.46, 16.44], [-2.82, 2.39, 16.94], [-0.46, 3.07, 17.03], [-2.98, 5.01, 17.52], [-4.37, 1.28, 18.31], [-1.8, 3.79, 18.31], [-0.62, 5.01, 19.09], [-3.12, 3.05, 19.55], [-0.76, 2.38, 19.77], [-3.27, 0.45, 20.16], [-4.67, 4.22, 20.95], [-2.1, 1.64, 20.99], [-0.98, 0.32, 21.81], [-3.44, 2.56, 22.08], [-1.04, 2.86, 22.51], [-3.57, 5.28, 22.8], [-4.94, 1.41, 23.65], [-2.4, 3.97, 23.49], [-1.13, 4.86, 24.43], [-3.54, 3.13, 24.67], [-15.17, 2.74, 6.7], [-12.05, 5.14, 6.89], [-13.54, 1.29, 7.8], [-10.94, 3.94, 7.75], [-14.76, 5.08, 8.5], [-12.26, 2.97, 8.84], [-14.93, 2.45, 9.31], [-12.33, 0.41, 9.57], [-13.73, 4.16, 10.38], [-11.14, 1.62, 10.39], [-15.13, 0.4, 11.19], [-12.49, 2.41, 11.61], [-15.25, 3.02, 11.81], [-12.64, 5.01, 12.23], [-14.03, 1.28, 13.02], [-11.46, 3.79, 13.02], [-15.42, 5.01, 13.8], [-12.79, 3.07, 14.29], [-10.44, 2.39, 14.38], [-12.95, 0.46, 14.88], [-14.34, 4.18, 15.66], [-11.77, 1.68, 15.66], [-10.59, 0.46, 16.44], [-13.1, 2.39, 16.94], [-10.74, 3.07, 17.03], [-13.26, 5.01, 17.52], [-14.65, 1.28, 18.31], [-12.08, 3.79, 18.31], [-10.9, 5.01, 19.09], [-13.44, 3.05, 19.57], [-11.08, 2.37, 19.65], [-13.57, 0.4, 20.18], [-14.94, 4.1, 21.02], [-12.45, 1.68, 20.96], [-11.38, 0.36, 21.85], [-13.77, 2.29, 22.18], [-11.27, 3.17, 22.17], [-13.97, 4.88, 23.05], [-15.26, 1.12, 23.67], [-12.15, 4.48, 23.41], [-11.58, 0.41, 24.39], [-11.67, 3.23, 24.71], [-1.98, 5.3, 44.54], [-3.91, 4.15, 45.21], [-0.05, 3.01, 43.07], [-1.98, 1.57, 42.92], [-1.97, 0.24, 40.88], [-0.05, 4.27, 40.94], [-0.05, 2.99, 38.87], [-1.97, 1.57, 38.87], [-1.97, 0.26, 36.82], [-0.05, 4.3, 36.82], [-0.05, 2.99, 34.77], [-1.97, 1.57, 34.77], [-1.97, 0.26, 32.72], [-0.05, 4.3, 32.72], [-0.01, 2.94, 30.75], [-1.99, 1.6, 30.7], [-1.97, 0.34, 28.64], [-0.05, 4.36, 28.79], [-0.06, 2.69, 27.18], [-1.91, 1.45, 26.51], [-5.84, 5.3, 44.54], [-7.76, 4.15, 45.21], [-3.9, 3.01, 43.07], [-5.83, 1.57, 42.92], [-5.83, 0.24, 40.88], [-3.9, 4.27, 40.94], [-3.9, 2.99, 38.87], [-5.83, 1.57, 38.87], [-5.83, 0.26, 36.82], [-3.9, 4.3, 36.82], [-3.9, 2.99, 34.77], [-5.83, 1.57, 34.77], [-5.83, 0.26, 32.72], [-3.9, 4.3, 32.72], [-3.93, 3.03, 30.65], [-5.82, 1.54, 30.65], [-5.84, 0.33, 28.52], [-3.88, 4.38, 28.63], [-3.75, 2.95, 26.72], [-5.76, 1.69, 26.54], [-9.69, 5.3, 44.54], [-11.62, 4.15, 45.21], [-7.76, 3.01, 43.07], [-9.69, 1.57, 42.92], [-9.68, 0.24, 40.88], [-7.76, 4.27, 40.94], [-7.76, 2.99, 38.87], [-9.69, 1.57, 38.87], [-9.69, 0.26, 36.82], [-7.76, 4.3, 36.82], [-7.76, 2.99, 34.77], [-9.69, 1.57, 34.77], [-9.69, 0.26, 32.72], [-7.76, 4.3, 32.72], [-7.74, 2.99, 30.66], [-9.69, 1.56, 30.69], [-9.72, 0.15, 28.72], [-7.73, 4.29, 28.6], [-7.87, 2.82, 26.67], [-9.68, 1.29, 26.63], [-13.55, 5.3, 44.54], [-0.05, 4.15, 45.21], [-11.62, 3.01, 43.07], [-13.54, 1.57, 42.92], [-13.54, 0.24, 40.88], [-11.61, 4.27, 40.94], [-11.61, 2.99, 38.87], [-13.54, 1.57, 38.87], [-13.54, 0.26, 36.82], [-11.61, 4.3, 36.82], [-11.61, 2.99, 34.77], [-13.54, 1.57, 34.77], [-13.54, 0.26, 32.72], [-11.61, 4.3, 32.72], [-11.63, 3.0, 30.67], [-13.52, 1.51, 30.64], [-13.5, 0.25, 28.53], [-11.66, 4.19, 28.55], [-11.63, 2.7, 26.6], [-13.69, 1.42, 26.38]], "largest_force_eV_per_A": 0.05}, "notes_on_the_results": {"warnings": ["GdTaO₄'s bare levels, and so the dipole, are those of its partly filled plane, and may be far from a real surface's. So may the line-up, where the crystals hardly bond.", "The joined cell has rearranged, moving an atom of O in GdTaO₄ by 2.4 Å, and another search could end elsewhere."]}, "run_times": ["structure search with the learned potential PET-MAD and D3 (206 atoms): 851 s on 16 vCPUs (AMD EPYC).", "r²SCAN+rVV10 potentials and edges of a bulk crystal in our DFT code (12 atoms): 5 s on 16 vCPUs (AMD EPYC).", "HSE06 band edges of a bulk crystal in our DFT code (12 atoms): 31 s on 16 vCPUs (AMD EPYC).", "r²SCAN+rVV10 potentials and edges of a bulk crystal in our DFT code (2 atoms): 5 s on 16 vCPUs (Intel Xeon).", "HSE06 band edges of a bulk crystal in our DFT code (2 atoms): 6 s on 16 vCPUs (AMD EPYC).", "r²SCAN+rVV10 relaxation of a slab in our DFT code, 3 runs (126 to 206 atoms): 730 to 7,761 s each on 16 vCPUs (AMD EPYC, Intel Xeon).", "r²SCAN+rVV10 single point of a slab in our DFT code, 2 runs (126 to 206 atoms): 244 to 2,965 s each on 16 vCPUs (AMD EPYC, Intel Xeon).", "r²SCAN+rVV10 relaxation of a slab in our DFT code (80 atoms): 93 s on 16 vCPUs (AMD EPYC).", "r²SCAN+rVV10 single point of a slab in our DFT code (80 atoms): 86 s on 16 vCPUs (AMD EPYC)."]}